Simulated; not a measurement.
{"reaction": "MoOCl4 + HI → MoOCl3I + HCl", "what": "Protolysis in the gas: the I of HI takes the place of Cl on Mo, and that leaves with its H.", "about": "One reaction of two uncharged molecules in the gas. The first is a precursor for atomic layer or chemical vapour deposition, a fragment of one or the product of its earlier exchanges, and the other a co-reactant, etchant, by-product or radical that it may meet. Such reactions run where doses overlap, and are only analogues of those on a surface. The reaction was listed by rule, so the same pair may react faster in another way, and its molecules may never have been made. Each is taken as a monomer, though some, such as BH3 and many of Al's, dimerise. Formulas show which atoms are joined, and no multiple bonds.", "method": {"program": "PySCF 2.15.1, in Gaussian basis sets with density fitting. Elements beyond Kr have scalar-relativistic core potentials, and lighter ones no relativity.", "search": "The learned potential OrbMol-v2 searched each molecule's shapes, conformers and spins. It sought the path from random guesses with the bonds half made, and by drawing the free molecules together, and followed each saddle down on both sides. Isomers of one complex are taken to interconvert freely.", "structures": "The lowest few forms of each molecule and the lowest path's saddles were relaxed in ωB97X-D3(BJ), in def2-TZVP with def2-SVP on C and H. So were that path's intermediates, and the reactants' complex and the deepest one where the potential binds them by over 34 kJ/mol, in one whole spin. That functional also gave the harmonic vibrations (by finite differences), the dipoles, the Mayer bond orders and the Hirshfeld charges, whose free atoms are spherical, spin-restricted Hartree–Fock ones.", "energies": "Single points on those structures in def2-TZVPD, with no counterpoise correction. ωB97M-V is the main method, and each molecule has the spin that is lowest in it. Open shells are unrestricted, and so is a singlet saddle, pair's complex or molecule with a partly filled d shell, where ωB97X-D3(BJ) finds that lower. Those states were tested for stability only in that functional, from which the others start. The d⁰ molecules of Cr, Ru and Os were tested too, unless a doubt says otherwise, but are taken as open shells only where all four functionals prefer that by 8 kJ/mol or more, since exact exchange favours it. Other singlet molecules are restricted and untested. r²SCAN has no exact exchange, and usually puts barriers too low. Spin–orbit coupling is left out, but for the levels of free O, OH and halogen atoms, which are from separate first-order PBE0 runs in our DFT code.", "CCSD(T)": "On restricted Hartree–Fock orbitals with a frozen core, in def2-TZVPP, plus MP2's change on going to def2-QZVPP. It isn't extrapolated to a complete basis. Transition metals' outer s and p shells, and the d shells of Ga to Br and In to I, are correlated in these valence bases with no counterpoise correction, which overbinds their saddles and complexes (by up to 26 kJ/mol, or 39%, in a few tests in MP2).", "thermal_terms": "Ideal gases at 1 bar, of rigid rotors with unscaled harmonic vibrations, each in one conformer. The entropy of modes under about 100 cm⁻¹ is damped by Grimme's formula. All the methods share these terms.", "rates": "Transition-state theory from the free reactants over each saddle, with Eckart's tunnelling. That is in series with their meeting, as hard spheres 5 Å across, and with the products' parting, by detailed balance with such a meeting (or for a single product, with its falling apart at kT/h). They're forward rates, in the limit of high pressure, with any complex in a steady state. An error of 10 kJ/mol changes one eightfold at 300 °C. The shared entropies' error can be tenfold too, and isn't in the spread."}, "known_errors": ["Against measurements on small molecules, ωB97M-V missed three of our five marks. Its reaction enthalpies are off by 7 kJ/mol on average (8%) in 27 cases with no transition metal, which passed, and by 20 (24%) in 14 with one, which missed. Its 16 rates of abstraction are off threefold on average, which passed. Its 12 other rates are off twentyfold, and their changes between like cases by 106%, which missed. The worst are its only two of transition metals: Ti(NMe2)4 with NH3 is ten million times too slow, for no known reason, and Fe(CO)4 with H2, which changes spin, 20,000 times too fast. Its 20 activation energies are off by 7 kJ/mol (42%), which missed. In that order CCSD(T), which lacks that Ti case, is off by 6%, 16%, elevenfold, eightfold and 21%. Four more cases have no calculated rate. Nearly all the rates are of silanes and germanes, and none is of Mo, W, Ru, Rh or Ir, nor of an exchange between centres, a silylation, an addition to an oxo or a transfer of O.", "In 47 random cases with a rate, most of them small, a separate search from other random starts gave one over ten times higher in 1 (2%), by 300,000 times, and over ten times lower in 2.", "DFT refines only the potential's lowest saddle for a stage, unless that fails. "], "molecules": {"MoOCl4": {"spin": "singlet", "reacting_bonds": ["Mo–Cl 2.27 Å, order 1.09"], "charges_e": ["Mo +0.82"], "dipole_D": 0.01, "symmetry_number": 4}, "HI": {"spin": "singlet", "reacting_bonds": ["H–I 1.61 Å, order 0.99"], "dipole_D": 0.51, "symmetry_number": 1}, "MoOCl3I": {"spin": "singlet", "reacting_bonds": ["Mo–I 2.63 Å, order 1.18"], "charges_e": ["Mo +0.76"], "dipole_D": 0.33, "symmetry_number": 1}, "HCl": {"spin": "singlet", "reacting_bonds": ["H–Cl 1.28 Å, order 0.99"], "dipole_D": 1.26, "symmetry_number": 1}}, "reaction_enthalpy_at_298_K_kJ_mol": {"ωB97M-V": 1.8, "PW6B95-D3(BJ)": -5.0, "PBE0-D3(BJ)": -4.5, "r²SCAN-D4": 2.5, "CCSD(T)": -7.5, "range": "10.0 kJ/mol, of values near zero", "signs": "differ"}, "of_which_zero_point_kJ_mol": 1.6, "reaction_entropy_at_298_K_J_mol_K": 12.0, "ωB97M-V_reaction_free_energy_at_1_bar_kJ_mol": {"100 °C": -2.6, "200 °C": -3.5, "300 °C": -4.4, "400 °C": -5.3}, "paths": [{"whole_spin": "singlet", "tries": 192, "path": "The lowest found. A lower one may exist.", "stages": [{"saddle_between": "the reactants' complex and the products' complex, by descents in DFT", "imaginary_mode_cm-1": "362i", "enthalpy_over_the_free_reactants_at_298_K_kJ_mol": {"ωB97M-V": 54.5, "PW6B95-D3(BJ)": 42.3, "PBE0-D3(BJ)": 40.1, "r²SCAN-D4": 43.3, "CCSD(T)": 42.2, "range": "14.4 kJ/mol, 32% of their mean size", "signs": "agree"}, "of_which_zero_point_kJ_mol": 0.2, "entropy_at_298_K_J_mol_K": -143.3, "parting": ["Mo–Cl 2.53 Å, order 0.72", "H–I 1.70 Å, order 0.74"], "forming": ["Mo–I 2.96 Å, order 0.60", "H–Cl 1.89 Å, order 0.19"], "charge_on_the_first_reactants_atoms_e": -0.12, "structure_Å": "Mo 0.00 0.00 0.00; Cl 1.48 1.70 1.15; Cl 1.20 -1.44 1.27; Cl 1.25 -0.09 -1.82; Cl -1.19 1.85 -0.53; O -1.22 -1.05 -0.30; I -1.30 0.48 2.62; H 0.12 1.39 2.41"}]}], "rates": {"°C": [100, 200, 300, 400], "log10_rate_constant_cm3_per_molecule_and_s": {"ωB97M-V": [-21.5, -19.7, -18.5, -17.7], "PW6B95-D3(BJ)": [-19.8, -18.4, -17.4, -16.7], "PBE0-D3(BJ)": [-19.5, -18.1, -17.2, -16.6], "r²SCAN-D4": [-19.9, -18.5, -17.5, -16.8], "CCSD(T)": [-19.8, -18.4, -17.4, -16.7], "range": [2.0, 1.6, 1.3, 1.1]}, "ωB97M-V_log10_chance_per_collision": [-11.9, -10.2, -9.0, -8.2], "ωB97M-V_limited_at_300_°C_by": "a saddle", "ωB97M-V_tunnelling_factor_at_the_highest_saddle": [1.1, 1.1, 1.0, 1.0]}, "run_times": ["search over shapes, conformers and spins, with the learned potential OrbMol-v2, 4 runs (2 to 6 atoms): 7 to 31 s each on 4 vCPUs (AMD EPYC, Intel Xeon).", "ωB97X-D3(BJ) relaxations and vibrations, and single points in four functionals, in PySCF, 2 runs (6 atoms): 326 to 563 s each on 8 vCPUs (AMD EPYC).", "ωB97X-D3(BJ) relaxations and vibrations, and single points in four functionals, in PySCF, 2 runs (2 atoms): 8 to 11 s each on 4 vCPUs (AMD EPYC).", "search for a reaction's path, with the learned potential OrbMol-v2, 2 runs (8 atoms): 125 to 234 s each on 16 vCPUs (AMD EPYC).", "ωB97X-D3(BJ) saddle search and vibrations, and single points in four functionals, in PySCF (8 atoms): 2,421 s on 8 vCPUs (AMD EPYC).", "CCSD(T) in a triple-zeta basis, and MP2 in that and a quadruple-zeta one, in PySCF, 2 runs (6 to 8 atoms): 935 to 1,799 s each on 16 vCPUs (AMD EPYC).", "CCSD(T) in a triple-zeta basis, and MP2 in that and a quadruple-zeta one, in PySCF (6 atoms): 504 s on 8 vCPUs (AMD EPYC).", "CCSD(T) in a triple-zeta basis, and MP2 in that and a quadruple-zeta one, in PySCF, 2 runs (2 atoms): 4 to 5 s each on 4 vCPUs (AMD EPYC)."]}